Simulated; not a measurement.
{"what": "One Ar atom of 25 eV hits bare monoclinic HfO₂(-111), along the normal, as an ion from a plasma would", "aimed_at": "a point 0.1 Å from the middle of the widest gap between the top atoms", "series": "Other records change one of the energy, the projectile, the angle, the aim and the surface.", "method": "Born–Oppenheimer dynamics on r²SCAN forces from plane-wave PAW DFT in VASP, at a cutoff of 400 eV, with the PAW files O_GW_new, Hf_sv_GW and Ar_GW, the Γ point, Gaussian smearing of 0.08 eV and no dipole correction. Our script moved the atoms by velocity Verlet, with a varying time step. The slab was relaxed in r²SCAN, to forces of 0.03 eV/Å, and starts at rest, with no thermal or zero-point motion. The Ar arrives as a neutral atom with 25 eV far from the surface, and stands for an ion that has been neutralised on its way in. The atoms at the slab's back are on weak springs, with friction and a mass of at least 16 daltons, so that they take up the shock as a deep solid would. Atoms over 4.6 Å to the side of the first contact have a weaker friction, which takes up what would have spread sideways, unless the projectile has touched them or they're off their sites. Spin-polarised states are tried as atoms come loose. They're also tried every 70 steps while a bond is broken. If a trial's state is lower, and the atom or group that gains the moment is loose, that gets the difference back as motion, having been pulled back by too high a state. Otherwise the difference is lost. Whatever comes clear of the slab is taken out of the cell, and its energy is corrected for the rest of its way by calculating it and the slab apart. The run ends 60 fs after the last atom had 1 eV or was on its way out, or at a limit of time or steps. It goes on for up to 510 fs after the hardest collision while a halogen, or a projectile heavier than He, is driven in and most of the energy is potential, since it may then rebound. If a bond has changed, an atom other than H is over 2 Å from its place, or the slab has gained or lost an atom, it's then relaxed with its back held, which is a sudden quench.", "surface": "The slab was cut from the bulk crystal, with 3 trilayers, of which the lowest is held. Its back is bare and relaxed. For this impact it was thickened by 3.2 Å of its crystal. The cell is Hf₄₈O₉₆, over 131 Å², and 12.0 Å thick. Here only 27 atoms count as its back, and the rest are free.", "known_errors": "This is one trajectory, and no yield or mean. The first collision changes smoothly with the aim and the energy, but what leaves and what damage stays can change wholly with a shift of a few tenths of an Å, as a real surface's vibrations would bring. The surface is undamaged, where one under a plasma is soon disordered. The electrons stay in their ground state, so an ion's neutralisation energy and any heating of the electrons are left out. Along the part of its path that lies no more than 1 Å outside the slab, Lindhard and Scharff's formula puts the projectile's loss to them at 1.9 eV (8% of its energy), which is only a rough guide for so slow an atom, and ignores the slab's gap, which should lessen it. The usual cells' sizes and frictions were tested with the learned potential NEP89 and a ZBL repulsion, on 780 impacts of Ar at 25 to 75 eV on 13 surfaces, against cells of about 800 to 1,500 atoms, which for the amorphous ones were wider but no deeper. The projectile's fate was the same in 97%, and the energy that it kept differed by a mean 0.4% of the impact's. Where either cell lost an atom off its top, both lost as many in about 70%. The counts of broken bonds differed by 28% of their mean. This sort of impact hasn't been checked against measurements.", "depths": "Depths count down from the host's top, which is the highest atom of its own elements in the slab at rest, outside any loose molecule, and are negative above that. Bonds are judged by distance.", "first_atoms_near_the_line_of_flight_in_r²SCAN": [{"atom": "O", "depth_Å": 1.97, "off_the_line_by_Å": 0.3, "bonded_to": "4 Hf", "its_shortest_bond_Å": 2.11, "Bader_charge_e": -1.35}, {"atom": "Hf", "depth_Å": 1.48, "off_the_line_by_Å": 1.78, "bonded_to": "6 O", "its_shortest_bond_Å": 2.05, "Bader_charge_e": 2.61}, {"atom": "Hf", "depth_Å": 4.08, "off_the_line_by_Å": 0.56, "bonded_to": "7 O", "its_shortest_bond_Å": 2.04, "Bader_charge_e": 2.65}, {"atom": "O", "depth_Å": 3.54, "off_the_line_by_Å": 1.81, "bonded_to": "4 Hf", "its_shortest_bond_Å": 2.09, "Bader_charge_e": -1.34}], "outcome_in_r²SCAN": "The Ar is reflected, and keeps 7.58 eV (30.3% of its energy). Nothing else leaves within 181 fs. No bond is left broken or new.", "the_trajectory_in_r²SCAN": {"fs": 181, "steps": 87, "the_projectile's_greatest_depth_Å": 0.98, "its_closest_approaches_Å": {"Hf": 1.95, "O": 1.66}, "what_came_clear": [{"what": "Ar", "through": "the top", "clear_after_fs": 122, "kinetic_energy_far_away_eV": 7.58, "degrees_from_the_normal": 15, "turned_by_degrees": 165, "cost_of_the_rest_of_its_way_when_taken_out_eV": 0.02}], "greatest_kinetic_energy_of_one_of_the_slab's_atoms_eV": {"O": {"in_the_trajectory": 3.85, "from_a_head-on_collision_of_two_free_atoms": 20.42}, "Hf": {"in_the_trajectory": 2.63, "from_a_head-on_collision_of_two_free_atoms": 14.94}}, "where_the_energy_is_at_the_end_eV": {"the_motion_of_all_that_left": 7.58, "the_motion_of_all_that_stayed": 7.72, "potential_energy": 8.72, "taken_up_by_friction": 1.28, "lost_by_the_total's_error": -0.3}, "some_steps": {"columns": ["fs", "the projectile's depth, Å", "its kinetic energy, eV", "its nearest atom, Å", "the slab's kinetic energy, eV", "the potential energy, eV"], "rows": [[1.2, -2.57, 25.04, "O 3.46", 0.0, -0.04], [7.1, -1.92, 24.99, "O 3.01", 0.0, 0.0], [13.0, -1.27, 24.61, "O 2.65", 0.0, 0.37], [19.0, -0.62, 23.23, "O 2.42", 0.05, 1.7], [25.4, 0.02, 18.82, "O 2.01", 0.45, 5.7], [33.2, 0.64, 6.98, "O 1.69", 4.12, 13.88], [35.3, 0.75, 4.63, "O 1.73", 4.79, 15.48], [55.5, 0.78, 3.36, "O 1.97", 9.0, 12.74], [68.0, 0.21, 5.52, "O 2.30", 7.8, 11.82], [80.2, -0.42, 6.59, "O 2.51", 5.9, 12.63], [102.2, -1.68, 7.58, "O 3.31", 5.5, 11.97], [113.0, -2.31, 7.61, "O 3.72", 5.62, 11.74], [154.3, null, null, null, 6.45, 10.44]]}}, "the_hardest_collision": {"about": "The step with the greatest force on the projectile, before anything had left. Its potential energy counts from the slab at rest and the projectile far away, and is a single point in each method on r²SCAN's structures.", "fs": 33.2, "depth_Å": 0.64, "nearest_atom": "O", "distance_Å": 1.69, "r²SCAN_force_eV_per_Å": 25.3, "the_projectile's_kinetic_energy_eV": 6.98, "potential_energy_eV": {"r²SCAN": 13.88, "r²SCAN+rVV10": 13.62, "PBEsol": 12.93, "RPBE": 14.83}, "the_methods'_spread": "1.90 eV, which is 8% of the impact's energy"}, "starting_structure": {"about": "36 atoms at and beneath the first contact, relaxed in r²SCAN. All places are in Cartesian Å, with x and y from the aim, and z from the host's top. The line of flight crosses x = y = 0 at z = -0.90.", "cell": [[11.87, 0.0, 0.0], [-4.945, 11.033, 0.0], [0.0, 0.0, 26.0]], "r²SCAN_gap_on_these_k-points_eV": 4.42, "atoms": ["O -1.91 -1.31 0.00", "O 4.36 2.36 0.00", "O 1.03 -2.23 -0.44", "O -4.57 1.45 -0.44", "O 1.62 1.37 -0.56", "Hf -3.43 -0.44 -0.90", "Hf 2.84 3.23 -0.90", "Hf 2.18 -4.12 -0.90", "O -2.14 1.24 -0.96", "O 3.46 -2.44 -0.96", "O -1.36 3.56 -1.17", "O 4.25 -0.12 -1.17", "O -2.02 -3.80 -1.17", "Hf 2.23 -0.70 -1.18", "Hf -3.38 2.98 -1.18", "Hf -0.82 -2.13 -1.43", "Hf -0.23 1.77 -1.48", "O 0.19 -0.24 -1.97", "O 0.99 3.34 -2.18", "O 0.33 -4.01 -2.18", "O -2.50 -1.20 -2.50", "O 3.76 2.48 -2.50", "O 2.28 -1.05 -3.14", "O -3.32 2.62 -3.14", "O -0.62 1.70 -3.54", "O -0.48 -2.09 -3.76", "Hf 0.53 -0.17 -4.08", "O 1.80 1.45 -4.22", "Hf 0.69 3.29 -4.30", "Hf 0.03 -4.06 -4.30", "Hf -2.52 -1.64 -4.49", "O -3.64 0.18 -4.62", "Hf -2.38 1.76 -4.77", "Hf 3.23 -1.92 -4.77", "O -1.22 -0.07 -5.28", "O 1.55 -0.98 -5.65"]}, "run_times": ["r²SCAN relaxation in VASP (144 atoms): 2,528 s on 32 vCPUs (Intel Xeon).", "single points of a free atom or molecule in VASP, in several spin states (r²SCAN) (1 atoms): 32 s on 16 vCPUs (AMD EPYC).", "a leg of a r²SCAN trajectory in VASP (145 atoms): 6,880 s on 32 vCPUs (AMD EPYC).", "single points in VASP (r²SCAN, r²SCAN+rVV10, PBEsol, RPBE), 2 runs (144 to 145 atoms): 532 to 798 s each on 32 vCPUs (AMD EPYC, Intel Xeon).", "single points of a free atom or molecule in VASP, in several spin states (r²SCAN, r²SCAN+rVV10, PBEsol, RPBE) (1 atoms): 54 s on 16 vCPUs (AMD EPYC).", "r²SCAN relaxation in VASP, after an impact (144 atoms): 3,046 s on 32 vCPUs (AMD EPYC).", "r²SCAN single point in VASP, with Bader's charges by critic2 (144 atoms): 340 s on 32 vCPUs (Intel Xeon)."]}